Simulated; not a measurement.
{"material": "I4/mmm Rb₂HgO₂(110) on C2/c Nb₂O₅(100)", "family": "junctions of semiconductors and insulators", "design": {"substrate": "Nb2O5", "film": "Rb2HgO2", "fit": 1}, "method": "One abrupt interface between two stoichiometric slabs in vacuum, at 0 K, with the film strained to the substrate. Indices are on the axes of each space group's standard setting. Each crystal was relaxed beforehand in r²SCAN+rVV10 in VASP. The learned potential PET-MAD ranked its faces and endings, and with D3 chose the arrangement, and but for magnetic metals and some other magnets set the film's thinning and inner displacements and each slab's far face, which DFT holds as they are. r²SCAN+rVV10 in our DFT code (PAW, 480 eV, dipole correction) relaxed up to 6 Å on each side of the interface, and the same atoms of each slab alone, for up to three pairs of endings. The values are those of the pair with the highest work of separation less the cost of its two cuts, which is the potential's less what the bare slabs gain in DFT. Band edges are those of the unstrained bulk crystals in HSE06, plus any spin–orbit shift from r²SCAN in VASP, lined up by the atoms' potentials in each slab's middle, and followed to the interface along any field there.", "check_against_measurements": {"summary": "The valence offsets were compared with published measurements on 103 pairs, whatever face was measured, and the conduction offsets on 40, many of them derived from measured gaps. They were 0.91 and 0.93 eV off (root mean square). Half of the valence offsets were within 0.38 eV, but 19 missed by over 1 eV, and the worst by 3.9 eV. Sorted afterwards, those with a face that is said to be made neutral by a partly filled plane, or with a warning of a field, did no better than predicting no change, and those with a gap of over 6 eV were about 1.2 eV off. The work and the dipole are unchecked. About a fifth of the library was added after this comparison: most of its magnets, ordered alloys and semimetals, every crystal of over 24 atoms, and those with Pr, Nd or a noble gas.", "properties": {"valence offset": {"bar": "missed, with a mean error in a change of 0.92 eV, against a bar of 0.35 and 1.76 for predicting no change", "least_change_taken_as_resolved": "0.95 eV"}, "conduction offset": {"bar": "missed, with a mean error in a change of 0.70 eV, against a bar of 0.35 and 1.42 for predicting no change", "least_change_taken_as_resolved": "0.95 eV"}}}, "known_limit": "Our DFT code often warns that a k-mesh, which is shifted off Γ, lacks the crystal's symmetry. For 107 bulk crystals with that warning, the HSE06 gaps were within 0.1 eV of VASP's. Its effect on the slabs is untested.", "warnings": ["Nothing tests how far the two crystals would react in time, or whether this interface could be grown. Other faces, endings or oxygen contents can give very different values."], "caution": "Some of these results are doubtful; see the notes after them.", "substrate": {"formula": "Nb2O5", "space_group": "C2/c", "lattice_lengths_A": [12.77, 4.868, 5.545], "face": "(100)", "cells_in_the_ending": 1, "outer_planes_before_relaxing": "O₂, Nb₂ at 0.8 Å, O₂ at 1.2 Å, O₂ at 2.5 Å", "on_the_relaxed_bare_face": "each element's outermost atom lies at a depth of 0.0 Å for O and 0.9 Å for Nb", "hse06_gap_eV": 4.11, "r2scan_rvv10_gap_without_spin_orbit_coupling_eV": 3.09, "spin_orbit_coupling_included": true, "bare_ionisation_energy_eV": 8.81, "bare_electron_affinity_eV": 4.71}, "film": {"formula": "Rb2HgO2", "space_group": "I4/mmm", "lattice_lengths_A": [4.087, 4.087, 14.263], "face": "(110)", "cells_in_the_ending": 1, "outer_planes_before_relaxing": "Rb₂HgO₂, Rb₂HgO₂ at 2.9 Å", "on_the_relaxed_bare_face": "each element's outermost atom lies at a depth of 0.0 Å for Rb, 0.1 Å for Hg and 0.1 Å for O", "note": "The lattice lengths are the unstrained crystal's, and the bare levels the strained film's.", "hse06_gap_eV": 3.39, "r2scan_rvv10_gap_without_spin_orbit_coupling_eV": 2.46, "spin_orbit_coupling_included": true, "bare_ionisation_energy_eV": 4.83, "bare_electron_affinity_eV": 1.44}, "fit": "2 cells of Rb₂HgO₂(110) on 3 of Nb₂O₅(100), with [1-10] along [001], in 81.0 Å² and 196 atoms; the film is strained by +2.4% and −4.1% in the plane and −0.7% along its normal", "values": {"valence_offset_eV": 0.85, "conduction_offset_eV": 0.14, "work_of_separation_J_per_m2": 1.23, "shortest_distance_across_A": 2.18, "interface_dipole_eV": -3.13, "alignment": "between types I and II, as the two conduction edges are nearly level"}, "standard_errors": {}, "definitions": {"valence_offset_eV": "The film's valence edge less the substrate's.", "conduction_offset_eV": "The film's conduction edge less the substrate's.", "work_of_separation_J_per_m2": "The energy to part the interface into two relaxed slabs, with the film still strained.", "shortest_distance_across_A": "The shortest distance between an atom of the substrate and one of the film.", "interface_dipole_eV": "How far joining raises the film's levels against the substrate's, from where a common vacuum level puts them."}, "search": ["the learned potential PET-MAD, with D3's dispersion, relaxed 32 placings, and has a work of separation of 1.19 J/m² for this one", "Nb₂O₅ ends, before relaxing and in one cell of its face, in O₂, Nb₂ at 0.8 Å, O₂ at 1.2 Å, O₂ at 2.5 Å", "Rb₂HgO₂ ends, before relaxing and in one cell of its face, in Rb₂HgO₂, Rb₂HgO₂ at 2.9 Å"], "other_endings": [], "bonding": "shortest distance across 2.18 Å (O–Nb, the film's atom first); contacts within 1.17 times their covalent radii and 0.7 Å of both atoms' shortest: O–Nb 4.9 per nm² at 2.18–2.26 Å, Rb–O 17.3 per nm² at 2.64–3.04 Å", "structure": {"cell_A": [[0.0, 5.545, 0.0], [-14.604, 0.0, 0.0], [0.0, 0.0, 50.4]], "symbols": "O O Nb Nb O O O O O O Nb Nb O O O O Nb Nb O O O O O O Nb Nb O O O O Nb Nb O O O O O O Nb Nb O O O O Nb Nb O O O O O O Nb Nb O O O O Nb Nb O O O O O O Nb Nb O O O O Nb Nb O O O O O O Nb Nb O O O O Nb Nb O O O O O O Nb Nb O O O O Nb Nb O O O O O O Nb Nb O O O O Nb Nb O O O O O O Nb Nb O O Rb Rb Hg O O Rb Rb Hg O O Rb Rb Hg O O Rb Rb Hg O O Rb Rb Hg O O Rb Rb Hg O O Rb Rb Hg O O Rb Rb Hg O O Rb Rb Hg O O Rb Rb Hg O O Rb Rb Hg O O Rb Rb Hg O O Rb Rb Hg O O Rb Rb Hg O O", "substrate_atoms": 126, "positions_from_the_learned_potential_A": [[-9.59, 5.12, 6.89], [-5.01, 2.35, 6.89], [-8.66, 3.54, 7.69], [-5.95, 0.77, 7.69], [-7.41, 2.12, 7.67], [-7.2, 4.9, 7.67], [-5.38, 0.87, 9.48], [-9.22, 3.64, 9.48], [-7.02, 2.78, 10.81], [-7.58, 0.01, 10.81], [-6.05, 1.32, 11.22], [-8.55, 4.09, 11.22], [-5.22, 4.97, 12.02], [-9.38, 2.2, 12.02], [-6.95, 1.14, 13.11], [-7.65, 3.91, 13.11], [-6.13, 4.81, 13.93], [-8.48, 2.03, 13.93], [-5.14, 3.34, 14.31], [-9.46, 0.57, 14.31], [-7.79, 2.5, 15.65], [-6.82, 5.27, 15.65], [-9.46, 4.43, 16.99], [-5.14, 1.66, 16.99], [-8.48, 2.97, 17.37], [-6.13, 0.19, 17.37], [-7.65, 1.09, 18.19], [-6.95, 3.86, 18.19], [-9.39, 2.82, 19.28], [-5.23, 0.04, 19.29], [-8.54, 0.89, 19.99], [-6.03, 3.7, 20.15], [-7.62, 4.98, 20.5], [-7.02, 2.22, 20.52], [-5.41, 4.27, 21.83], [-9.41, 1.38, 21.63], [-7.05, 0.57, 23.59], [-7.56, 3.29, 23.1], [-6.1, 4.31, 23.68], [-8.56, 1.6, 23.27], [-5.08, 2.83, 24.24], [-9.49, 0.04, 24.1], [-4.73, 5.12, 6.89], [-0.14, 2.35, 6.89], [-3.79, 3.54, 7.69], [-1.09, 0.77, 7.69], [-2.54, 2.12, 7.67], [-2.33, 4.9, 7.67], [-0.51, 0.87, 9.48], [-4.36, 3.64, 9.48], [-2.15, 2.78, 10.81], [-2.72, 0.01, 10.81], [-1.18, 1.32, 11.22], [-3.68, 4.09, 11.22], [-0.35, 4.97, 12.02], [-4.52, 2.2, 12.02], [-2.08, 1.14, 13.11], [-2.79, 3.91, 13.11], [-1.26, 4.81, 13.93], [-3.61, 2.03, 13.93], [-0.28, 3.34, 14.31], [-4.59, 0.57, 14.31], [-2.92, 2.5, 15.65], [-1.95, 5.27, 15.65], [-4.59, 4.43, 16.99], [-0.28, 1.66, 16.99], [-3.61, 2.97, 17.37], [-1.26, 0.19, 17.37], [-2.79, 1.09, 18.19], [-2.08, 3.86, 18.19], [-4.51, 2.81, 19.29], [-0.35, 0.05, 19.28], [-3.71, 0.92, 20.16], [-1.2, 3.66, 19.99], [-2.72, 4.99, 20.52], [-2.12, 2.21, 20.5], [-0.33, 4.15, 21.63], [-4.33, 1.49, 21.83], [-2.16, 0.54, 23.1], [-2.67, 3.36, 23.61], [-1.19, 4.41, 23.26], [-3.64, 1.54, 23.7], [-0.22, 2.83, 24.1], [-4.64, 0.06, 24.24], [-14.46, 5.12, 6.89], [-9.88, 2.35, 6.89], [-13.53, 3.54, 7.69], [-10.82, 0.77, 7.69], [-12.27, 2.12, 7.67], [-12.07, 4.9, 7.67], [-10.25, 0.87, 9.48], [-14.09, 3.64, 9.48], [-11.89, 2.78, 10.81], [-12.45, 0.01, 10.81], [-10.92, 1.32, 11.22], [-13.42, 4.09, 11.22], [-10.09, 4.97, 12.02], [-14.25, 2.2, 12.02], [-11.82, 1.14, 13.11], [-12.52, 3.91, 13.11], [-11.0, 4.81, 13.93], [-13.35, 2.03, 13.93], [-10.01, 3.34, 14.31], [-14.33, 0.57, 14.31], [-12.66, 2.5, 15.65], [-11.68, 5.27, 15.65], [-14.33, 4.43, 16.99], [-10.01, 1.66, 16.99], [-13.35, 2.97, 17.37], [-11.0, 0.19, 17.37], [-12.52, 1.09, 18.19], [-11.82, 3.86, 18.19], [-14.25, 2.76, 19.27], [-10.09, 5.54, 19.27], [-13.43, 0.92, 20.17], [-10.91, 3.69, 20.17], [-12.42, 5.01, 20.45], [-11.92, 2.24, 20.45], [-10.49, 4.03, 22.02], [-13.85, 1.25, 22.02], [-12.2, 5.46, 24.07], [-12.13, 2.68, 24.07], [-10.82, 4.24, 23.92], [-13.54, 1.48, 23.92], [-9.54, 2.65, 24.46], [-0.18, 5.43, 24.46], [-3.73, 4.23, 43.51], [-6.01, 1.49, 43.51], [-8.52, 4.25, 43.42], [-6.55, 4.27, 43.41], [-3.19, 1.45, 43.42], [-3.7, 1.43, 40.58], [-6.04, 4.29, 40.58], [-8.52, 1.48, 40.64], [-6.55, 1.53, 40.64], [-3.19, 4.19, 40.65], [-3.69, 4.13, 37.72], [-6.04, 1.58, 37.72], [-8.52, 4.24, 37.72], [-6.56, 4.47, 37.71], [-3.17, 1.23, 37.72], [-3.69, 1.36, 34.85], [-6.04, 4.35, 34.85], [-8.52, 1.47, 34.85], [-6.56, 1.7, 34.84], [-3.17, 4.0, 34.85], [-3.69, 4.13, 31.98], [-6.04, 1.58, 31.98], [-8.52, 4.24, 31.98], [-6.56, 4.47, 31.97], [-3.17, 1.23, 31.98], [-3.65, 1.43, 29.04], [-6.07, 4.3, 29.05], [-8.48, 1.48, 29.16], [-6.5, 1.54, 29.11], [-3.23, 4.19, 29.11], [-3.55, 4.24, 26.22], [-6.21, 1.48, 26.21], [-8.61, 4.29, 26.14], [-6.64, 4.29, 25.78], [-3.09, 1.52, 25.78], [-11.03, 1.46, 43.51], [-13.31, 4.26, 43.51], [-1.22, 1.48, 43.42], [-13.86, 1.49, 43.41], [-10.5, 4.22, 43.42], [-11.0, 4.2, 40.58], [-13.34, 1.52, 40.58], [-1.22, 4.25, 40.64], [-13.85, 4.3, 40.64], [-10.49, 1.42, 40.65], [-10.99, 1.36, 37.72], [-13.34, 4.35, 37.72], [-1.21, 1.47, 37.72], [-13.86, 1.7, 37.71], [-10.48, 4.0, 37.72], [-10.99, 4.13, 34.85], [-13.34, 1.58, 34.85], [-1.21, 4.24, 34.85], [-13.86, 4.47, 34.84], [-10.48, 1.23, 34.85], [-10.99, 1.36, 31.98], [-13.34, 4.35, 31.98], [-1.21, 1.47, 31.98], [-13.86, 1.7, 31.97], [-10.48, 4.0, 31.98], [-10.98, 4.19, 29.08], [-13.34, 1.51, 29.09], [-1.25, 4.25, 29.16], [-13.89, 4.31, 29.2], [-10.44, 1.4, 29.2], [-10.94, 1.42, 26.34], [-13.4, 4.22, 26.35], [-1.12, 1.52, 26.15], [-13.69, 1.5, 26.17], [-10.65, 4.25, 26.16]], "relaxed_positions_A": [[-9.59, 5.12, 6.89], [-5.01, 2.35, 6.89], [-8.66, 3.54, 7.69], [-5.95, 0.77, 7.69], [-7.41, 2.12, 7.67], [-7.2, 4.9, 7.67], [-5.38, 0.87, 9.48], [-9.22, 3.64, 9.48], [-7.02, 2.78, 10.81], [-7.58, 0.01, 10.81], [-6.05, 1.32, 11.22], [-8.55, 4.09, 11.22], [-5.22, 4.97, 12.02], [-9.38, 2.2, 12.02], [-6.95, 1.14, 13.11], [-7.65, 3.91, 13.11], [-6.13, 4.81, 13.93], [-8.48, 2.03, 13.93], [-5.14, 3.34, 14.31], [-9.46, 0.57, 14.31], [-7.79, 2.5, 15.65], [-6.82, 5.27, 15.65], [-9.46, 4.43, 16.99], [-5.14, 1.66, 16.99], [-8.48, 2.97, 17.37], [-6.13, 0.19, 17.37], [-7.65, 1.09, 18.19], [-6.95, 3.86, 18.19], [-9.39, 2.82, 19.28], [-5.23, 0.04, 19.29], [-8.54, 0.9, 19.99], [-6.03, 3.7, 20.15], [-7.62, 4.99, 20.5], [-7.03, 2.23, 20.52], [-5.41, 4.26, 21.83], [-9.41, 1.39, 21.63], [-7.05, 0.58, 23.61], [-7.55, 3.29, 23.11], [-6.09, 4.33, 23.69], [-8.55, 1.62, 23.26], [-5.09, 2.83, 24.26], [-9.49, 0.05, 24.1], [-4.73, 5.12, 6.89], [-0.14, 2.35, 6.89], [-3.79, 3.54, 7.69], [-1.09, 0.77, 7.69], [-2.54, 2.12, 7.67], [-2.33, 4.9, 7.67], [-0.51, 0.87, 9.48], [-4.36, 3.64, 9.48], [-2.15, 2.78, 10.81], [-2.72, 0.01, 10.81], [-1.18, 1.32, 11.22], [-3.68, 4.09, 11.22], [-0.35, 4.97, 12.02], [-4.52, 2.2, 12.02], [-2.08, 1.14, 13.11], [-2.79, 3.91, 13.11], [-1.26, 4.81, 13.93], [-3.61, 2.03, 13.93], [-0.28, 3.34, 14.31], [-4.59, 0.57, 14.31], [-2.92, 2.5, 15.65], [-1.95, 5.27, 15.65], [-4.59, 4.43, 16.99], [-0.28, 1.66, 16.99], [-3.61, 2.97, 17.37], [-1.26, 0.19, 17.37], [-2.79, 1.09, 18.19], [-2.08, 3.86, 18.19], [-4.51, 2.81, 19.29], [-0.34, 0.05, 19.28], [-3.71, 0.93, 20.15], [-1.19, 3.67, 19.99], [-2.71, 5.0, 20.53], [-2.12, 2.21, 20.49], [-0.33, 4.16, 21.63], [-4.32, 1.49, 21.84], [-2.18, 0.54, 23.11], [-2.68, 3.36, 23.62], [-1.2, 4.41, 23.26], [-3.65, 1.56, 23.7], [-0.23, 2.83, 24.1], [-4.64, 0.06, 24.26], [-14.46, 5.12, 6.89], [-9.88, 2.35, 6.89], [-13.53, 3.54, 7.69], [-10.82, 0.77, 7.69], [-12.27, 2.12, 7.67], [-12.07, 4.9, 7.67], [-10.25, 0.87, 9.48], [-14.09, 3.64, 9.48], [-11.89, 2.78, 10.81], [-12.45, 0.01, 10.81], [-10.92, 1.32, 11.22], [-13.42, 4.09, 11.22], [-10.09, 4.97, 12.02], [-14.25, 2.2, 12.02], [-11.82, 1.14, 13.11], [-12.52, 3.91, 13.11], [-11.0, 4.81, 13.93], [-13.35, 2.03, 13.93], [-10.01, 3.34, 14.31], [-14.33, 0.57, 14.31], [-12.66, 2.5, 15.65], [-11.68, 5.27, 15.65], [-14.33, 4.43, 16.99], [-10.01, 1.66, 16.99], [-13.35, 2.97, 17.37], [-11.0, 0.19, 17.37], [-12.52, 1.09, 18.19], [-11.82, 3.86, 18.19], [-14.25, 2.76, 19.28], [-10.09, 5.53, 19.28], [-13.43, 0.92, 20.16], [-10.9, 3.69, 20.17], [-12.42, 5.01, 20.46], [-11.92, 2.24, 20.45], [-10.45, 4.03, 22.01], [-13.88, 1.26, 22.01], [-12.2, 5.47, 24.05], [-12.13, 2.69, 24.05], [-10.81, 4.25, 23.9], [-13.54, 1.49, 23.9], [-9.54, 2.65, 24.47], [-0.18, 5.43, 24.47], [-3.73, 4.24, 43.49], [-6.01, 1.5, 43.49], [-8.52, 4.26, 43.39], [-6.55, 4.28, 43.39], [-3.19, 1.46, 43.39], [-3.7, 1.44, 40.55], [-6.04, 4.3, 40.55], [-8.52, 1.48, 40.62], [-6.55, 1.54, 40.62], [-3.19, 4.2, 40.62], [-3.69, 4.14, 37.69], [-6.04, 1.58, 37.69], [-8.52, 4.25, 37.69], [-6.56, 4.48, 37.69], [-3.17, 1.24, 37.69], [-3.69, 1.37, 34.82], [-6.04, 4.36, 34.82], [-8.52, 1.48, 34.82], [-6.56, 1.71, 34.82], [-3.17, 4.01, 34.82], [-3.69, 4.14, 31.95], [-6.04, 1.58, 31.95], [-8.52, 4.25, 31.95], [-6.56, 4.48, 31.95], [-3.17, 1.24, 31.95], [-3.65, 1.43, 29.03], [-6.07, 4.3, 29.03], [-8.48, 1.48, 29.16], [-6.51, 1.54, 29.11], [-3.22, 4.19, 29.11], [-3.53, 4.24, 26.24], [-6.22, 1.48, 26.23], [-8.62, 4.29, 26.13], [-6.65, 4.3, 25.79], [-3.08, 1.51, 25.8], [-11.03, 1.47, 43.49], [-13.31, 4.27, 43.49], [-1.22, 1.48, 43.39], [-13.86, 1.5, 43.39], [-10.5, 4.23, 43.39], [-11.0, 4.21, 40.55], [-13.34, 1.53, 40.55], [-1.22, 4.26, 40.62], [-13.85, 4.31, 40.62], [-10.49, 1.42, 40.62], [-10.99, 1.37, 37.69], [-13.34, 4.36, 37.69], [-1.21, 1.48, 37.69], [-13.86, 1.71, 37.69], [-10.48, 4.01, 37.69], [-10.99, 4.14, 34.82], [-13.34, 1.58, 34.82], [-1.21, 4.25, 34.82], [-13.86, 4.48, 34.82], [-10.48, 1.24, 34.82], [-10.99, 1.37, 31.95], [-13.34, 4.36, 31.95], [-1.21, 1.48, 31.95], [-13.86, 1.71, 31.95], [-10.48, 4.01, 31.95], [-10.98, 4.2, 29.06], [-13.35, 1.52, 29.07], [-1.25, 4.25, 29.16], [-13.89, 4.31, 29.19], [-10.44, 1.41, 29.19], [-10.94, 1.43, 26.35], [-13.4, 4.22, 26.35], [-1.11, 1.52, 26.13], [-13.69, 1.51, 26.16], [-10.65, 4.26, 26.15]], "largest_force_eV_per_A": 0.046}, "notes_on_the_results": {"warnings": ["Alone, the slab of Nb₂O₅ has states deep in its gap, as a face that isn't fully reconstructed does. Its bare levels, the dipole and the work may therefore be far from a real surface's, and so may the line-up where the crystals hardly bond."]}, "run_times": ["structure search with the learned potential PET-MAD and D3 (196 atoms): 584 s on 16 vCPUs (AMD EPYC).", "r²SCAN+rVV10 potentials and edges of a bulk crystal in our DFT code, 2 runs (5 to 14 atoms): 5 to 8 s each on 16 vCPUs (AMD EPYC, Intel Xeon).", "HSE06 band edges of a bulk crystal in our DFT code, 2 runs (5 to 14 atoms): 8 to 19 s each on 16 vCPUs (AMD EPYC, Intel Xeon).", "r²SCAN+rVV10 relaxation of a slab in our DFT code, 3 runs (70 to 196 atoms): 59 to 499 s each on 16 vCPUs (Intel Xeon).", "r²SCAN+rVV10 single point of a slab in our DFT code, 3 runs (70 to 196 atoms): 83 to 198 s each on 16 vCPUs (Intel Xeon)."]}